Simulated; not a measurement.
{"property": "cleavage", "host": "GaSb", "host_structure": "zinc-blende", "plane": "(1 1 1)", "series": ["The cleavage of zinc-blende GaSb", "The cleavage of zinc-blende crystals on (1 1 1)"], "definition": "The work of separation is the energy to part the crystal at a cut, per unit area, and so is the sum of the two new faces' energies. The rigid one moves the two sides apart with no atom relaxed, and the traction is its slope with the opening. The cut is the one with the lowest relaxed work that was found in the plane's own cell, and the lowest work also counts any wider cell that was searched. Griffith's toughness is the stress intensity at which a sharp mode-I crack on this plane releases the lowest work, by anisotropic elasticity in plane strain. It is given as a range over the directions of the crack's front. It leaves out lattice trapping and plastic flow, so a ductile metal's real toughness is far higher. The z axis is the plane's normal, so a slab's upper face is (1 1 1).", "method": "r²SCAN in VASP 6.6.1 (a patched build), on 12 atoms that are 21.3 Å thick, in a cell of 4.34 × 4.34 Å at 60°, with about 12.5 Å of vacuum once they're apart. The learned potential PET-MAD ranked 3 cuts of the plane's own cell, and searched the lowest for other forms, in 62 relaxations from shakes and bursts of heat. It searched 1 doubled cell and the 2×2 one likewise, for reconstructions and stepped cuts, in 3538 more. r²SCAN then relaxed the starts that are listed, and every value and structure here is DFT's. No atom was added or removed, and a reconstruction of a longer period would be missed. Proposed forms in which a layer peels off were left out, since in a metastable crystal they begin another phase. So were clean faces on which the search's heat or hard shakes had put an atom on another element's site, or sunk one metal below another, which takes diffusion. The slab's middle, with 4 of its atoms, was held as in the crystal. The rest was relaxed on 27 k-points, and the energy is on 75 k-points, with Gaussian smearing of 0.1 eV and, where its faces differ, a dipole correction. A relaxation had that only if the slab has a gap and its two vacuum levels differ by over 1 eV. The closed cell has the same points in the plane, and its cut was opened by lengthening its third vector, with fewer points along that as it opens. All values are from plane waves to 600 eV and the PAW datasets Ga_h and Sb_d_GW. Stresses were corrected for the basis's Pulay stress. Moments, parallel on each face, were tried on the atoms that lose bonds, in the rigid cut and in any low slab with a gap under 0.6 eV. A magnetic state is given if it's over 4 meV lower, so where moments are just setting in, a traction can be too high by a few per cent of the peak. PBEsol and r²SCAN+rVV10 repeated the key energies, and the traction at r²SCAN's peak, as single points on its structures, strained to their own lattices, but for r²SCAN+rVV10, which is on r²SCAN's. The other functionals had the starting moments of r²SCAN's magnetic states, and tried no others. Bader's charges are from critic2. Neighbours are listed out to 3.24 Å, or to 1.22 times the nearest one's distance if that is more, and gaps are those on the k-mesh. There is no spin–orbit coupling, zero-point motion or temperature.", "known_errors": "On the cases calculated so far, the main method missed its check against published measurements, most of them taken from abstracts or at second hand: Griffith's toughness was off by 31% (0.18 MPa√m) at the median of 37 measured planes of brittle crystals, and too low in 25, and the order was right in 92% of the pairs whose measurements differ by over 30%. The plane of lowest toughness was one that is seen to cleave most readily in 36 of 47 crystals. In a sample of planes, a finer k-mesh or a thicker slab moved the work by under 1%, but by 3% where a face reconstructs deeply. Single points in a second code, our DFT code, on the same structures gave most works within 2%, and all within about 4%. With dispersion a slab still attracts its images: twice the vacuum raised such functionals' works by up to 0.013 J/m², which is 3% of a layered crystal's. A harder search of the wider cells was then added wherever a wider form competes, except in metallic elements, but such a plane may have a still lower one. The traction is that of the cut of the lowest rigid work, and on the learned potential another cut's peak is over 10% lower in 4% of planes.", "doubts": ["Some of these results are doubtful; see the notes after them."], "rigid_work_of_separation_J_per_m2": {"r2SCAN": 1.944, "PBEsol": 1.901, "r2SCAN+rVV10": 2.17}, "relaxed_work_of_separation_J_per_m2": {"r2SCAN": 1.932, "PBEsol": 1.889, "r2SCAN+rVV10": 2.16, "HSE06": null}, "relaxed_work_of_separation_in_a_wider_cell_J_per_m2": {"r2SCAN": 1.327, "PBEsol": 1.234, "r2SCAN+rVV10": 1.531, "HSE06": null}, "agreement_on_the_lowest_work": "The methods span 0.297 J/m², or 22% of their mean size.", "peak_traction_GPa": {"r2SCAN": 12.1, "PBEsol": 11.8, "r2SCAN+rVV10": 12.7}, "agreement_on_the_traction": "The methods span 0.9 GPa, or 7% of their mean size.", "opening_at_the_peak_r2SCAN_ang": 0.6, "Griffith_toughness_r2SCAN_MPa_sqrt_m": [0.349, 0.351], "stiffness_along_the_normal_r2SCAN_GPa": 111, "cut": {"bonds_broken_in_the_cell": "1 Ga–Sb of 2.66 Å", "outermost_atoms": "1 Ga on the upper face and 1 Sb on the lower", "gap_between_its_atomic_planes_ang": 2.66, "bonds_broken_per_nm2": 6.1, "rigid_work_per_broken_bond_r2SCAN_eV": 1.98}, "perfect_crystal_r2SCAN": {"space_group": "F-43m (216)", "conventional_cell_to_which_the_indices_refer": {"a_ang": 6.135}, "gap_eV": 0.38, "atoms": [{"element": "Sb", "neighbours_ang": "4 Ga at 2.657", "bader_charge_e": -0.36}, {"element": "Ga", "neighbours_ang": "4 Sb at 2.657", "bader_charge_e": 0.36}]}, "rigid_opening_r2SCAN": {"columns": ["opening_ang", "energy_J_per_m2", "traction_GPa", "gap_eV", "largest_moment_muB"], "rows": ["0 | 0.0 | 0.04 | 0.38 | –", "0.15 | 0.054 | 6.5 | 0.32 | –", "0.3 | 0.18 | 9.96 | 0.26 | –", "0.45 | 0.345 | 11.6 | 0.2 | –", "0.6 | 0.524 | 12.1 | 0.13 | –", "0.8 | 0.765 | 11.7 | 0.0 | –", "1.05 | 1.047 | 10.7 | 0.0 | –", "1.4 | 1.376 | 7.94 | 0.0 | –", "1.9 | 1.678 | 4.09 | 0.0 | 0.14", "2.6 | 1.848 | 1.26 | 0.0 | 0.17", "3.6 | 1.914 | 0.22 | 0.0 | 0.18", "apart | 1.944 | – | 0.0 | 0.2"]}, "starts_on_the_coarser_mesh_r2SCAN": [{"start": "the rigid cut", "work_J_per_m2": 2.03}, {"start": "a trial of moments", "work_J_per_m2": 1.93, "ended": "as the one given"}, {"start": "a shake of the best", "work_J_per_m2": 1.93}, {"start": "the potential's lowest", "cells": 4, "cut": "another, which is stepped", "work_J_per_m2": 1.33, "ended": "as the one given"}, {"start": "the potential's lowest", "cells": 4, "cut": "another, which is stepped", "ended": "unconverged"}, {"start": "the potential's lowest", "cells": 4, "work_J_per_m2": 1.68, "ended": "before it had converged"}, {"start": "a shake of the best", "cells": 4, "cut": "another, which is stepped", "work_J_per_m2": 1.33}], "relaxed_slab_r2SCAN": {"slab_gap_eV": 0.0, "work_function_eV": {"upper_face": 4.14, "lower_face": 5.18}, "moment_muB_per_cell": 1.27, "outermost_atoms_of_the_upper_face": [{"element": "Ga", "depth_ang": 0.0, "moved_outwards_ang": -0.01, "moved_sideways_ang": 0.0, "neighbours_ang": "3 Sb at 2.638", "bader_charge_e": 0.26, "moment_muB": 0.12}, {"element": "Sb", "depth_ang": 0.83, "moved_outwards_ang": 0.05, "moved_sideways_ang": 0.0, "neighbours_ang": "3 Ga at 2.638, 1 Ga at 2.701", "bader_charge_e": -0.35, "moment_muB": 0.05}], "outermost_atoms_of_the_lower_face": [{"element": "Sb", "depth_ang": 0.0, "moved_outwards_ang": 0.05, "moved_sideways_ang": 0.0, "neighbours_ang": "3 Ga at 2.659", "bader_charge_e": -0.25, "moment_muB": 0.19}, {"element": "Ga", "depth_ang": 0.89, "moved_outwards_ang": 0.04, "moved_sideways_ang": 0.0, "neighbours_ang": "3 Sb at 2.659, 1 Sb at 2.690", "bader_charge_e": 0.3, "moment_muB": 0.0}], "structure": {"cell_ang": [[4.338, 0.0, 0.0], [2.169, 3.757, 0.0], [0.0, 0.0, 31.1]], "atoms_ang": ["Sb 2.169 1.252 6.200", "Ga 4.338 2.505 7.091", "Sb 4.338 2.505 9.781", "Ga 6.507 3.757 10.663", "Sb 6.507 3.757 13.334", "Ga 8.677 5.009 14.220", "Sb 8.677 5.009 16.877", "Ga 10.846 6.262 17.762", "Sb 10.846 6.262 20.437", "Ga 13.015 7.514 21.312", "Sb 13.015 7.514 24.013", "Ga 15.184 8.766 24.839"]}}, "slab_in_the_wider_cell_r2SCAN": {"cell": "8.68 × 8.68 Å at 60°", "sort": "a stepped cut, which shares the atoms otherwise between the sides", "slab_gap_eV": 0.0, "work_function_eV": {"upper_face": 4.11, "lower_face": 4.6}, "outermost_atoms_of_the_upper_face": [{"element": "Ga", "depth_ang": 0.0, "neighbours_ang": "2 Sb at 2.609, 1 Sb at 2.695", "bader_charge_e": 0.3}, {"element": "Sb", "depth_ang": 0.02, "neighbours_ang": "2 Ga at 2.609, 1 Ga at 2.714", "bader_charge_e": -0.23}, {"element": "Sb", "depth_ang": 0.02, "neighbours_ang": "2 Ga at 2.608, 1 Ga at 2.713", "bader_charge_e": -0.23}, {"element": "Sb", "depth_ang": 0.14, "neighbours_ang": "4 Ga at 2.695", "bader_charge_e": -0.46}], "outermost_atoms_of_the_lower_face": [{"element": "Ga", "depth_ang": 0.0, "neighbours_ang": "1 Ga at 2.687, 3 Sb at 2.789", "bader_charge_e": 0.31}, {"element": "Sb", "depth_ang": 0.85, "neighbours_ang": "3 Ga at 2.631", "bader_charge_e": -0.24}, {"element": "Sb", "depth_ang": 1.42, "neighbours_ang": "1 Ga at 2.709, 2 Ga at 2.725, 1 Ga at 2.787", "bader_charge_e": -0.36}, {"element": "Ga", "depth_ang": 2.07, "neighbours_ang": "1 Sb at 2.631, 3 Sb at 2.725", "bader_charge_e": 0.35}], "structure": {"cell_ang": [[8.677, 0.0, 0.0], [4.338, 7.514, 0.0], [0.0, 0.0, 33.8]], "atoms_ang": ["Ga -0.001 2.505 7.554", "Ga 6.352 6.176 9.625", "Ga 8.675 2.506 10.241", "Ga 10.994 6.176 9.623", "Sb 2.074 1.307 8.978", "Sb 4.335 5.012 8.402", "Sb 6.596 1.309 8.977", "Sb 8.672 4.905 8.977", "Ga 4.335 2.682 9.625", "Ga 8.674 7.515 13.299", "Ga 10.912 3.803 13.333", "Ga 13.008 7.434 13.333", "Sb 4.331 2.499 12.346", "Sb 6.509 6.272 12.346", "Sb 8.669 2.509 12.781", "Sb 10.834 6.269 12.343", "Ga 6.427 3.803 13.331", "Ga 10.846 8.767 16.877", "Ga 13.015 5.009 16.877", "Ga 15.184 8.767 16.877", "Sb 6.507 3.757 15.991", "Sb 8.677 7.514 15.991", "Sb 10.846 3.757 15.991", "Sb 13.015 7.514 15.991", "Ga 8.677 5.009 16.877", "Ga 13.016 10.018 20.410", "Ga 15.182 6.261 20.410", "Ga 17.352 10.021 20.410", "Sb 8.677 5.009 19.533", "Sb 10.846 8.767 19.533", "Sb 13.015 5.009 19.533", "Sb 15.184 8.767 19.533", "Ga 10.848 6.260 20.439", "Ga 15.188 11.262 24.011", "Ga 17.351 7.516 24.015", "Ga 19.525 11.269 23.888", "Sb 10.849 6.260 23.105", "Sb 13.033 10.009 23.059", "Sb 15.190 6.275 23.060", "Sb 17.345 10.007 23.060", "Ga 13.025 7.516 24.011", "Ga 17.211 12.605 26.728", "Ga 19.541 8.570 26.727", "Ga 21.871 12.606 26.727", "Sb 13.311 7.663 26.706", "Sb 15.203 10.940 26.706", "Sb 17.095 7.663 26.712", "Sb 19.542 11.260 26.587"]}}, "notes_on_the_results": {"doubts": ["From either of two starts, a single point for PBEsol's value kept under half the moments of the state that it repeats, so it may be another magnetic state's.", "HSE06 gave no result. One of its runs didn't converge, or ran out of time, from either of two starts.", "One of the structures that were tried didn't converge, or ran out of time, so a lower one may have been missed.", "A trial of moments didn't converge, so a lower magnetic state may have been missed.", "The narrow slab relaxed without the dipole correction, though its faces' levels differ by 1.0 eV. With it its ions would move a little, and those levels with them.", "The cut's two faces differ, and charge or a field can pass between them through so thin a slab. The work may then depend on its thickness. The rigid cut has no gap, as is usual for a polar cut, whose work may be much lower with a stepped cut in a larger cell than was searched.", "From either of two starts, a single point for r²SCAN+rVV10's value kept under half the moments of the state that it repeats, so it may be another magnetic state's.", "HSE06 gave no result in the wider cell. Its run crashed, or ran out of time or memory."]}, "run_times": ["r²SCAN relaxation of the crystal, in VASP (2 atoms): 235 s on 16 vCPUs (AMD EPYC).", "a search of cuts and their faces on the learned potential PET-MAD (12 atoms): 73 s on 16 vCPUs (Intel Xeon).", "r²SCAN relaxation of a slab, in VASP, 2 runs (12 atoms): 2,192 to 2,697 s each on 16 vCPUs (AMD EPYC).", "r²SCAN relaxation of a slab, from a shake, in VASP (12 atoms): 9,958 s on 16 vCPUs (Intel Xeon).", "r²SCAN single point of the closed cell, in VASP, 2 runs (12 atoms): 170 to 478 s each on 16 vCPUs (AMD EPYC).", "r²SCAN single point of a slab, in VASP, 4 runs (12 atoms): 536 to 10,247 s each on 16 vCPUs (AMD EPYC).", "r²SCAN single point of a partly opened cut, in VASP, 10 runs (12 atoms): 634 to 9,268 s each on 16 vCPUs (AMD EPYC, Intel Xeon).", "PBEsol relaxation of the crystal, in VASP (2 atoms): 38 s on 16 vCPUs (AMD EPYC).", "PBEsol single point of the closed cell, in VASP (12 atoms): 115 s on 16 vCPUs (AMD EPYC).", "PBEsol single point of a slab, in VASP, 4 runs (12 atoms): 385 to 642 s each on 16 vCPUs (AMD EPYC, Intel Xeon).", "PBEsol single point of a partly opened cut, in VASP (12 atoms): 125 s on 16 vCPUs (Intel Xeon).", "r²SCAN+rVV10 single point of the closed cell, in VASP (12 atoms): 440 s on 16 vCPUs (AMD EPYC).", "r²SCAN+rVV10 single point of a slab, in VASP, 2 runs (12 atoms): 1,200 to 2,444 s each on 16 vCPUs (AMD EPYC).", "r²SCAN+rVV10 single point of a partly opened cut, in VASP (12 atoms): 766 s on 16 vCPUs (AMD EPYC).", "HSE06 single point of the closed cell, in VASP (12 atoms): 2,087 s on 32 vCPUs (AMD EPYC).", "a single point, in VASP, with no result, 2 runs: 10,881 to 18,102 s each on 32 vCPUs (AMD EPYC).", "a search of faces in a wider cell on the learned potential PET-MAD, 8 runs (24 to 48 atoms): 849 to 6,028 s each on 16 vCPUs (AMD EPYC, Intel Xeon).", "r²SCAN relaxation of a slab, in VASP, 4 runs (48 atoms): 10,179 to 26,938 s each on 32 vCPUs (AMD EPYC).", "r²SCAN trial of moments, in VASP, 3 runs (48 atoms): 10,948 to 30,249 s each on 32 vCPUs (AMD EPYC, Intel Xeon).", "a relaxation, in VASP, with no result as it passed its time limit, 2 runs: 36,004 s each on 32 vCPUs (AMD EPYC, Intel Xeon).", "r²SCAN relaxation of a slab, from a shake, in VASP (48 atoms): 16,014 s on 32 vCPUs (Intel Xeon).", "r²SCAN single point of a slab, in VASP, 3 runs (48 atoms): 2,881 to 33,890 s each on 32 vCPUs (AMD EPYC, Intel Xeon).", "PBEsol single point of a slab, in VASP, 3 runs (48 atoms): 3,241 to 7,144 s each on 32 vCPUs (AMD EPYC, Intel Xeon).", "r²SCAN+rVV10 single point of a slab, in VASP, 3 runs (48 atoms): 13,737 to 28,813 s each on 32 vCPUs (AMD EPYC, Intel Xeon).", "a single point, in VASP, with no result as it passed its time limit, 2 runs: 36,004 s each on 32 vCPUs (AMD EPYC).", "HSE06 single point of a slab, in VASP (48 atoms): 21,493 s on 32 vCPUs (AMD EPYC).", "r²SCAN phonons and stiffness of the unstrained crystal, in VASP (32 atoms): 6,868 s on 32 vCPUs (Intel Xeon)."]}